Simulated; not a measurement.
{"formula": "Ti3TaIn2", "space_group": "P-3m1", "property": "orbital make-up of the electronic states", "method": {"name": "r²SCAN, with Löwdin's projections of the states", "program": "our DFT code", "known_error": "In our tests on 61 crystals, our DFT code and VASP agreed within 0.05 eV on a centre and 1 point on a share nine times in ten, but another choice of orbitals often changes a share by 10 to 60% of itself, and typically moves a centre by 0.1 eV, or by 0.3 for an early metal's d and 0.7 for a metal's p."}, "notes": ["Our DFT code projects the states on free atoms' orbitals, made orthogonal by Löwdin's method, and our own script averages over energy, so counts and shares are approximate.", "A shell's centre is the mean energy of the middle 80% of its filled states, over all its element's atoms, and its marks are the means around their 10% and 90% points. Its count includes its share of the bonds, so a formally empty shell has one too.", "Energies are from the Fermi level, and states are counted down to −17 eV. A shell may have gaps between its marks, so its centre is a mean and needn't be a level. Weight in a distant band can pull a mark far out, and the centre too.", "Densities of states are of both spins, and are converged to about 5%, except beside narrow peaks and in dips. Those at the Fermi level are averaged over about 0.1 eV, so beside a steep edge they take in its tail.", "The rest of the states lies in shells that aren't named, such as most elements' outer s, or in no orbital, as between the atoms. Most metals' empty p shells aren't projected on, so their neighbours' counts and shares take in part of that weight.", "These states are calculated without spin–orbit coupling, which would split In 5p and Ta 5d."], "caution": "The crystal's structure or ground state is in some doubt; see the notes after the results.", "structure": {"cell": {"a": 4.678, "c": 5.794}, "sites": [["Ti", "1a", 0, 0, 0], ["Ti", "2d", "1/3", "2/3", 0.3257], ["Ta", "1b", 0, 0, 0.5], ["In", "2d", "1/3", "2/3", 0.8069]], "relaxed_in": "r²SCAN", "starting_structure": "a guess, made by putting other elements into a known structure and scaling its cell"}, "values": {"filled_shells": {"Ti 3d": {"electrons_per_atom": 2.9, "centre_eV": -1.27, "lower_mark_eV": -3.7, "upper_mark_eV": -0.3}, "Ta 5d": {"electrons_per_atom": 4.2, "centre_eV": -1.26, "lower_mark_eV": -3.6, "upper_mark_eV": -0.4}, "In 5s": {"electrons_per_atom": 1.1, "centre_eV": -6.2, "lower_mark_eV": -7.9, "upper_mark_eV": -3.3}, "In 5p": {"electrons_per_atom": 2.6, "centre_eV": -2.47, "lower_mark_eV": -5.3, "upper_mark_eV": -0.7}}, "states_at_the_fermi_level_per_eV_per_atom": 0.71, "mean_states_per_eV_per_atom_in_ranges_from_the_fermi_level": {"−1.5 to 0 eV": 1.18, "−0.3 to 0 eV": 0.74, "0 to 0.3 eV": 0.57, "0 to 1.5 eV": 1.02}, "shares_at_the_fermi_level_percent": {"Ti 3d": 73, "Ta 5d": 16, "In 5p": 6, "the rest": 5}, "states_at_the_fermi_level_per_eV_per_atom_of_its_element": {"Ti 3d": 1.04, "Ta 5d": 0.67, "In 5s": 0.006, "In 5p": 0.12}}, "ground_state": {"method": "r²SCAN", "program": "our DFT code", "energy_above_hull_meV_per_atom": 19, "magnetic_order": "antiferromagnetic", "kind_of_order_is_decided_in_this_method": false}, "notes_on_the_results": {"notes": ["Within 1.5 eV of the Fermi level the density of states, per eV and atom and averaged over about 0.1 eV, is highest (1.81) at −0.75 eV. It stays above half of that from −1.48 to −0.28 eV. Within 1.5 eV of the Fermi level it is lowest (0.42) at +0.25 eV.", "The remaining notes are on the crystal's structure and ground state.", "The magnetic order is undecided, since the lowest states are too close to rank with confidence. Only some starts reach its moments, and DFT often gives such a metal moments that the real one lacks, so this one's may not be real."]}, "run_times": {"this_property": ["Our DFT code, r²SCAN single point with density of states (12 atoms, 243 k-points, 1,536-point k-mesh for the density of states, spin-polarised): 25 s on 16 vCPUs (AMD EPYC)."]}}